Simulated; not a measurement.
{"material": "Fm-3m TaN(100) on P4mm BaTiO₃(100)", "family": "metals on semiconductors and insulators", "design": {"substrate": "BaTiO3", "film": "TaN Fm-3m", "fit": 1}, "method": "One abrupt interface between two stoichiometric slabs in vacuum, at 0 K, with the film strained to the substrate. Indices are on the axes of each space group's standard setting. Each crystal was relaxed beforehand in r²SCAN+rVV10 in VASP. The learned potential PET-MAD ranked its faces and endings, and with D3 chose the arrangement, and but for magnetic metals and some other magnets set the film's thinning and inner displacements and each slab's far face, which DFT holds as they are. r²SCAN+rVV10 in our DFT code (PAW, 480 eV, dipole correction) relaxed up to 6 Å on each side of the interface, and the same atoms of each slab alone, for up to three pairs of endings. The values are those of the pair with the highest work of separation less the cost of its two cuts, which is the potential's less what the bare slabs gain in DFT. Band edges are those of the unstrained bulk crystals in HSE06, plus any spin–orbit shift from r²SCAN in VASP, lined up by the atoms' potentials in each slab's middle, and followed to the interface along any field there.", "check_against_measurements": {"summary": "The barriers were compared with published measurements on 249 pairs, whatever face was measured and with a pair's two barriers related by its measured gap, and were 0.45 eV off for electrons and 0.53 for holes (root mean square), with the largest misses on wide gaps. Their differences between two substrates under one metal beat predicting none, though for electrons only narrowly without the gaps of over 5 eV, but those between two metals on one substrate didn't: they were 0.44 eV off against 0.38, though 70% of those measured at 0.2 eV or more had the right sign. The works were compared with those of 62 pairs, mostly from liquid drops on ceramics or glass and then raised by 28% (the median by which the solid metals' calculated surface energies exceed their liquids' measured surface tensions), and were 0.76 J/m² too high on average, most of all on nitrides, SiC and diamond, and their differences were worse than predicting none (1.04 against 0.54 J/m²). The dipole is unchecked. Where two metals' barriers were calculated to differ by 0.65 eV or more, the measured difference was typically a third of that, so a ranking of metals is the calculation's, and may not hold in real contacts. The 25 electron barriers that were calculated at 0.6 eV or less, with 1.5 eV or more for holes, were 0.5 eV too low on average. About a fifth of the library was added after this comparison: most of its magnets, ordered alloys and semimetals, every crystal of over 24 atoms, and those with Pr, Nd or a noble gas. Eleven electron barriers with those metals, seven of them Cr's, were then 0.77 eV off, or 0.43 without Cr on BN, which was 2.2 eV too low. Three more were stopped unfinished.", "properties": {"electron barrier": {"bar": "missed, with an error in a change of substrate of 0.63 eV, against a bar of 0.40 and 1.31 for predicting no change", "least_change_taken_as_resolved": "0.65 eV"}, "hole barrier": {"bar": "missed, with an error in a change of substrate of 0.80 eV, against a bar of 0.40 and 1.71 for predicting no change", "least_change_taken_as_resolved": "0.8 eV"}}, "failed": {"a barrier's change between two metals on one substrate": "an error of 0.44 eV, against a bar of 0.40 and 0.38 for predicting no change", "work of separation": "an error in a change of 1.04 J/m², against a bar of 0.45 and 0.54 for predicting no change"}}, "known_limit": "Against measurements of liquid metals on crystals with a gap, this method's works of separation did worse than predicting no change. They are those of ideal, clean faces, and can be many times the measured ones, above all on diamond, SiC and nitrides.", "warnings": ["Nothing tests how far the two crystals would react in time, or whether this interface could be grown. Other faces, endings or oxygen contents can give very different values."], "caution": "Some of these results are doubtful; see the notes after them.", "substrate": {"formula": "BaTiO3", "space_group": "P4mm", "lattice_lengths_A": [3.976, 3.976, 4.038], "face": "(100)", "cells_in_the_ending": 1, "outer_planes_before_relaxing": "TiO₂, BaO at 2.0 Å", "on_the_relaxed_bare_face": "each element's outermost atom lies at a depth of 0.0 Å for O, 0.1 Å for Ti and 1.9 Å for Ba", "hse06_gap_eV": 3.28, "r2scan_rvv10_gap_without_spin_orbit_coupling_eV": 2.21, "spin_orbit_coupling_included": true, "bare_ionisation_energy_eV": 7.46, "bare_electron_affinity_eV": 4.17}, "film": {"formula": "TaN", "space_group": "Fm-3m", "lattice_lengths_A": [4.389, 4.389, 4.389], "face": "(100)", "cells_in_the_ending": 1, "outer_planes_before_relaxing": "TaN, TaN at 2.2 Å", "on_the_relaxed_bare_face": "each element's outermost atom lies at a depth of 0.0 Å for N and 0.5 Å for Ta", "note": "The lattice lengths are the unstrained crystal's, and the bare levels the strained film's.", "bare_work_function_eV": 2.9}, "fit": "8 cells of TaN(100) on 5 of BaTiO₃(100), with [010] along [02-1], in 80.3 Å² and 221 atoms; the film is strained by +2.9% and +1.3% in the plane and −0.6% along its normal", "values": {"electron_barrier_eV": 0.0, "hole_barrier_eV": 3.28, "work_of_separation_J_per_m2": 2.16, "shortest_distance_across_A": 2.04, "interface_dipole_eV": -1.27}, "standard_errors": {"electron_barrier_eV": 0.2, "hole_barrier_eV": 0.2, "interface_dipole_eV": 0.2}, "definitions": {"electron_barrier_eV": "The substrate's conduction edge less the Fermi level.", "hole_barrier_eV": "The Fermi level less the substrate's valence edge.", "work_of_separation_J_per_m2": "The energy to part the interface into two relaxed slabs, with the film still strained.", "shortest_distance_across_A": "The shortest distance between an atom of the substrate and one of the film.", "interface_dipole_eV": "How far joining raises the film's levels against the substrate's, from where a common vacuum level puts them.", "standard_errors": "Rough allowances for tied endings, a field in a slab, charge in r²SCAN's bands or a semimetal's gap on the k-mesh. They aren't statistical, and leave out the method's own error."}, "search": ["the learned potential PET-MAD, with D3's dispersion, relaxed 32 placings of 2 pairs of endings, and has a work of separation of 2.14 J/m² for this one", "BaTiO₃ ends, before relaxing and in one cell of its face, in TiO₂, BaO at 2.0 Å", "TaN ends, before relaxing and in one cell of its face, in TaN, TaN at 2.2 Å"], "other_endings": ["in the same DFT with BaTiO₃ ending in BaO, TiO₂ at 2.0 Å, which ranks 1.35 J/m² behind: electron barrier 0.24 eV, hole barrier 3.04 eV, dipole +2.12 eV and work of separation 0.82 J/m², with a bare ionisation energy of 3.83 eV for BaTiO₃ and Ta–O nearest across (its joined cell's furthest atom, of O, moved 0.94 Å; less sure, for charge in r²SCAN's own bands and the start of a reaction or of mixing)"], "bonding": "shortest distance across 2.04 Å (Ta–O, the film's atom first); contacts within 1.17 times their covalent radii and 0.7 Å of both atoms' shortest: Ta–O 10.0 per nm² at 2.04–2.16 Å, N–Ti 5.0 per nm² at 2.26–2.63 Å, Ta–Ti 1.2 per nm² at 2.74 Å", "structure": {"cell_A": [[-7.952, 4.038, 0.0], [-3.976, -8.076, 0.0], [0.0, 0.0, 44.8]], "symbols": "Ba O Ti O O Ba O Ti O O Ba O Ti O O Ba O Ti O O Ba O Ti O O Ba O Ti O O Ba O Ti O O Ba O Ti O O Ba O Ti O O Ba O Ti O O Ba O Ti O O Ba O Ti O O Ba O Ti O O Ba O Ti O O Ba O Ti O O Ba O Ti O O Ba O Ti O O Ba O Ti O O Ba O Ti O O Ba O Ti O O Ba O Ti O O Ba O Ti O O Ba O Ti O O Ba O Ti O O Ba O Ti O O Ta N Ta N Ta N Ta N Ta N Ta N Ta N Ta N Ta N Ta N Ta N Ta N Ta N Ta N Ta N Ta N Ta N Ta N Ta N Ta N Ta N Ta N Ta N Ta N Ta N Ta N Ta N Ta N Ta N Ta N Ta N Ta N Ta N Ta N Ta N Ta N Ta N Ta N Ta N Ta N Ta N Ta N Ta N Ta N Ta N Ta N Ta N Ta N", "substrate_atoms": 125, "positions_from_the_learned_potential_A": [[-7.94, -4.02, 6.82], [-5.97, -2.07, 6.77], [-5.95, -1.96, 8.66], [-5.97, -0.07, 8.67], [-7.96, -2.06, 8.68], [-7.95, -4.02, 10.72], [-5.97, -2.07, 10.71], [-5.96, -1.95, 12.68], [-5.96, -0.08, 12.68], [-7.95, -2.06, 12.68], [-7.95, -4.03, 14.67], [-5.96, -2.06, 14.67], [-5.96, -1.95, 16.66], [-5.96, -0.08, 16.66], [-7.95, -2.06, 16.66], [-7.95, -4.03, 18.65], [-5.96, -2.06, 18.65], [-5.99, -1.99, 20.55], [-5.95, -0.09, 20.68], [-7.9, -2.07, 20.66], [-7.9, -4.0, 22.82], [-5.82, -2.12, 22.69], [-5.7, -1.57, 24.46], [-5.97, 0.12, 24.2], [-7.26, -2.28, 25.03], [-7.94, 0.02, 6.82], [-5.97, 1.97, 6.77], [-5.95, 2.07, 8.66], [-9.94, -4.11, 8.67], [-7.96, 1.98, 8.68], [-7.95, 0.01, 10.72], [-5.97, 1.97, 10.71], [-5.96, 2.09, 12.68], [-9.94, -4.12, 12.68], [-7.95, 1.97, 12.68], [-7.95, 0.01, 14.67], [-5.96, 1.97, 14.67], [-5.96, 2.09, 16.66], [-9.94, -4.12, 16.66], [-7.95, 1.97, 16.66], [-7.95, 0.01, 18.65], [-5.96, 1.97, 18.65], [-5.95, 2.11, 20.64], [-9.93, -4.05, 20.62], [-7.96, 1.96, 20.65], [-7.98, 0.01, 22.56], [-5.97, 2.17, 22.62], [-6.09, 2.14, 24.67], [-9.84, -3.87, 24.82], [-7.95, 1.48, 24.91], [-3.97, -4.02, 6.82], [-2.0, -2.07, 6.77], [-1.97, -1.96, 8.66], [-1.99, -0.07, 8.67], [-3.98, -2.06, 8.68], [-3.97, -4.02, 10.72], [-1.99, -2.07, 10.71], [-1.99, -1.95, 12.68], [-1.99, -0.08, 12.68], [-3.98, -2.06, 12.68], [-3.98, -4.03, 14.67], [-1.99, -2.06, 14.67], [-1.99, -1.95, 16.66], [-1.99, -0.08, 16.66], [-3.98, -2.06, 16.66], [-3.98, -4.03, 18.65], [-1.99, -2.06, 18.65], [-2.0, -2.04, 20.5], [-1.98, -0.1, 20.63], [-3.94, -2.07, 20.64], [-4.02, -4.07, 22.59], [-1.99, -2.11, 22.87], [-1.91, -2.13, 24.73], [-1.43, -0.21, 24.92], [-3.82, -1.55, 24.97], [-3.97, 0.02, 6.82], [-5.97, -6.11, 6.77], [-5.95, -6.0, 8.66], [-5.97, -4.11, 8.67], [-3.98, 1.98, 8.68], [-3.97, 0.01, 10.72], [-5.97, -6.1, 10.71], [-5.96, -5.99, 12.68], [-5.96, -4.12, 12.68], [-3.98, 1.97, 12.68], [-3.98, 0.01, 14.67], [-5.96, -6.1, 14.67], [-5.96, -5.99, 16.66], [-5.96, -4.12, 16.66], [-3.98, 1.97, 16.66], [-3.98, 0.01, 18.65], [-5.96, -6.1, 18.65], [-6.0, -6.02, 20.55], [-5.96, -4.13, 20.67], [-3.98, 1.99, 20.62], [-3.98, 0.01, 22.45], [-6.16, -6.2, 22.69], [-6.11, -6.41, 24.53], [-5.84, -4.73, 25.07], [-4.13, 1.83, 24.83], [-3.97, -8.06, 6.82], [-9.95, -2.07, 6.77], [-9.92, -1.96, 8.66], [-9.94, -0.07, 8.67], [-3.98, -6.1, 8.68], [-3.97, -8.06, 10.72], [-9.94, -2.07, 10.71], [-9.94, -1.95, 12.68], [-9.94, -0.08, 12.68], [-3.98, -6.1, 12.68], [-3.98, -8.06, 14.67], [-9.94, -2.06, 14.67], [-9.94, -1.95, 16.66], [-9.94, -0.08, 16.66], [-3.98, -6.1, 16.66], [-3.98, -8.06, 18.65], [-9.94, -2.06, 18.65], [-9.95, -2.02, 20.59], [-9.95, -0.04, 20.64], [-3.97, -6.09, 20.7], [-7.99, 3.94, 22.49], [-9.79, -2.0, 22.65], [-10.34, -2.02, 24.48], [-2.42, -4.12, 24.92], [-4.07, -6.25, 24.18], [-1.95, -2.2, 37.69], [-2.94, -4.21, 38.03], [-2.85, -4.08, 35.77], [-1.86, -2.05, 35.57], [-1.99, -2.16, 33.4], [-3.0, -4.19, 33.54], [-2.84, -4.37, 31.3], [-1.82, -2.4, 31.27], [-1.82, -2.03, 29.11], [-2.84, -4.01, 29.13], [-2.75, -4.36, 26.99], [-1.83, -2.26, 26.94], [-5.92, -0.18, 37.69], [-6.91, -2.19, 38.03], [-6.83, -2.06, 35.77], [-5.84, -0.03, 35.57], [-5.97, -0.14, 33.4], [-6.97, -2.17, 33.54], [-6.82, -2.35, 31.31], [-5.8, -0.39, 31.28], [-5.79, -0.03, 29.11], [-6.82, -2.02, 29.17], [-7.04, -2.3, 27.03], [-5.83, -0.32, 26.94], [-6.92, 2.85, 37.69], [-7.91, 0.84, 38.03], [-7.82, 0.97, 35.77], [-6.83, 3.0, 35.57], [-6.96, 2.89, 33.4], [-7.97, 0.86, 33.54], [-7.65, 0.94, 31.31], [-6.67, 2.99, 31.27], [-6.98, 2.8, 29.09], [-7.9, 0.72, 29.14], [-7.62, 0.94, 26.97], [-6.76, 2.9, 26.93], [-3.93, -6.23, 37.69], [-0.95, -0.17, 38.03], [-0.87, -0.04, 35.77], [-3.85, -6.09, 35.57], [-3.98, -6.19, 33.4], [-1.01, -0.15, 33.54], [-0.86, -0.33, 31.3], [-3.82, -6.44, 31.29], [-3.82, -6.06, 29.13], [-0.87, 0.05, 29.16], [-0.95, -0.19, 26.99], [-3.88, -6.29, 26.95], [-2.94, 0.83, 37.69], [-3.93, -1.18, 38.03], [-3.85, -1.05, 35.77], [-2.86, 0.98, 35.57], [-2.98, 0.87, 33.4], [-3.99, -1.16, 33.54], [-3.67, -1.08, 31.32], [-2.7, 0.98, 31.29], [-2.98, 0.77, 29.14], [-3.93, -1.29, 29.18], [-3.83, -1.14, 27.04], [-2.73, 0.92, 26.97], [-7.91, -4.21, 37.69], [-4.92, 1.85, 38.03], [-4.84, 1.98, 35.77], [-7.83, -4.07, 35.57], [-7.95, -4.17, 33.4], [-4.99, 1.87, 33.54], [-4.85, 1.68, 31.31], [-7.8, -4.43, 31.32], [-7.84, -4.06, 29.19], [-4.87, 2.03, 29.14], [-4.69, 1.73, 26.93], [-7.81, -4.3, 27.06], [-8.9, -1.19, 37.69], [-9.89, -3.2, 38.03], [-9.81, -3.07, 35.77], [-8.82, -1.04, 35.57], [-8.95, -1.15, 33.4], [-9.96, -3.18, 33.54], [-9.65, -3.1, 31.31], [-8.65, -1.04, 31.3], [-8.95, -1.26, 29.16], [-9.93, -3.3, 29.11], [-9.77, -3.26, 26.93], [-8.74, -1.11, 27.03], [-4.93, -3.21, 37.69], [-5.92, -5.22, 38.03], [-5.84, -5.09, 35.77], [-4.85, -3.06, 35.57], [-4.97, -3.17, 33.4], [-5.98, -5.2, 33.54], [-5.66, -5.12, 31.32], [-4.67, -3.06, 31.32], [-4.97, -3.27, 29.19], [-5.95, -5.31, 29.19], [-5.68, -5.02, 27.06], [-4.8, -3.11, 27.06]], "relaxed_positions_A": [[-7.94, -4.02, 6.82], [-5.97, -2.07, 6.77], [-5.95, -1.96, 8.66], [-5.97, -0.07, 8.67], [-7.96, -2.06, 8.68], [-7.95, -4.02, 10.72], [-5.97, -2.07, 10.71], [-5.96, -1.95, 12.68], [-5.96, -0.08, 12.68], [-7.95, -2.06, 12.68], [-7.95, -4.03, 14.67], [-5.96, -2.06, 14.67], [-5.96, -1.95, 16.66], [-5.96, -0.08, 16.66], [-7.95, -2.06, 16.66], [-7.95, -4.03, 18.65], [-5.96, -2.06, 18.65], [-5.98, -2.0, 20.57], [-5.96, -0.09, 20.69], [-7.92, -2.08, 20.68], [-7.9, -4.0, 22.86], [-5.83, -2.14, 22.72], [-5.71, -1.59, 24.5], [-5.97, 0.1, 24.19], [-7.26, -2.35, 25.06], [-7.94, 0.02, 6.82], [-5.97, 1.97, 6.77], [-5.95, 2.07, 8.66], [-9.94, -4.11, 8.67], [-7.96, 1.98, 8.68], [-7.95, 0.01, 10.72], [-5.97, 1.97, 10.71], [-5.96, 2.09, 12.68], [-9.94, -4.12, 12.68], [-7.95, 1.97, 12.68], [-7.95, 0.01, 14.67], [-5.96, 1.97, 14.67], [-5.96, 2.09, 16.66], [-9.94, -4.12, 16.66], [-7.95, 1.97, 16.66], [-7.95, 0.01, 18.65], [-5.96, 1.97, 18.65], [-5.94, 2.11, 20.64], [-9.93, -4.05, 20.63], [-7.97, 1.95, 20.65], [-7.97, -0.0, 22.55], [-5.97, 2.19, 22.66], [-6.08, 2.07, 24.66], [-9.83, -3.86, 24.85], [-8.0, 1.34, 24.9], [-3.97, -4.02, 6.82], [-2.0, -2.07, 6.77], [-1.97, -1.96, 8.66], [-1.99, -0.07, 8.67], [-3.98, -2.06, 8.68], [-3.97, -4.02, 10.72], [-1.99, -2.07, 10.71], [-1.99, -1.95, 12.68], [-1.99, -0.08, 12.68], [-3.98, -2.06, 12.68], [-3.98, -4.03, 14.67], [-1.99, -2.06, 14.67], [-1.99, -1.95, 16.66], [-1.99, -0.08, 16.66], [-3.98, -2.06, 16.66], [-3.98, -4.03, 18.65], [-1.99, -2.06, 18.65], [-2.0, -2.04, 20.52], [-1.99, -0.1, 20.64], [-3.96, -2.08, 20.65], [-4.01, -4.08, 22.6], [-1.98, -2.12, 22.9], [-1.9, -2.15, 24.75], [-1.39, -0.26, 24.97], [-3.84, -1.6, 24.97], [-3.97, 0.02, 6.82], [-5.97, -6.11, 6.77], [-5.95, -6.0, 8.66], [-5.97, -4.11, 8.67], [-3.98, 1.98, 8.68], [-3.97, 0.01, 10.72], [-5.97, -6.1, 10.71], [-5.96, -5.99, 12.68], [-5.96, -4.12, 12.68], [-3.98, 1.97, 12.68], [-3.98, 0.01, 14.67], [-5.96, -6.1, 14.67], [-5.96, -5.99, 16.66], [-5.96, -4.12, 16.66], [-3.98, 1.97, 16.66], [-3.98, 0.01, 18.65], [-5.96, -6.1, 18.65], [-6.0, -6.02, 20.58], [-5.97, -4.14, 20.68], [-3.99, 1.98, 20.62], [-3.99, -0.01, 22.45], [-6.17, -6.22, 22.7], [-6.09, -6.46, 24.54], [-5.85, -4.81, 25.11], [-4.13, 1.78, 24.88], [-3.97, -8.06, 6.82], [-9.95, -2.07, 6.77], [-9.92, -1.96, 8.66], [-9.94, -0.07, 8.67], [-3.98, -6.1, 8.68], [-3.97, -8.06, 10.72], [-9.94, -2.07, 10.71], [-9.94, -1.95, 12.68], [-9.94, -0.08, 12.68], [-3.98, -6.1, 12.68], [-3.98, -8.06, 14.67], [-9.94, -2.06, 14.67], [-9.94, -1.95, 16.66], [-9.94, -0.08, 16.66], [-3.98, -6.1, 16.66], [-3.98, -8.06, 18.65], [-9.94, -2.06, 18.65], [-9.94, -2.02, 20.59], [-9.96, -0.05, 20.65], [-3.97, -6.1, 20.72], [-7.99, 3.93, 22.49], [-9.79, -1.97, 22.75], [-10.34, -2.02, 24.53], [-2.49, -4.12, 24.97], [-4.06, -6.27, 24.15], [-1.81, -2.4, 37.7], [-2.8, -4.41, 38.04], [-2.72, -4.28, 35.78], [-1.73, -2.25, 35.58], [-1.85, -2.36, 33.41], [-2.86, -4.39, 33.55], [-2.99, -4.31, 31.3], [-1.98, -2.33, 31.28], [-1.61, -2.17, 29.16], [-2.66, -4.21, 29.13], [-2.91, -4.35, 27.02], [-1.83, -2.23, 27.01], [-5.79, -0.38, 37.7], [-6.78, -2.39, 38.04], [-6.69, -2.26, 35.78], [-5.7, -0.23, 35.58], [-5.83, -0.34, 33.41], [-6.84, -2.37, 33.55], [-6.98, -2.3, 31.28], [-5.96, -0.32, 31.23], [-5.68, -0.18, 29.03], [-6.62, -2.2, 29.2], [-7.0, -2.32, 27.08], [-5.88, -0.37, 26.81], [-6.78, 2.65, 37.7], [-7.77, 0.64, 38.04], [-7.69, 0.77, 35.78], [-6.7, 2.79, 35.58], [-6.82, 2.69, 33.41], [-7.83, 0.66, 33.55], [-7.8, 0.95, 31.37], [-6.6, 2.89, 31.23], [-6.91, 2.76, 29.05], [-7.74, 0.62, 29.15], [-7.64, 0.86, 26.97], [-6.74, 2.7, 26.78], [-3.8, -6.44, 37.7], [-0.81, -0.37, 38.04], [-0.73, -0.24, 35.78], [-3.72, -6.29, 35.58], [-3.84, -6.4, 33.41], [-0.87, -0.35, 33.55], [-0.76, -0.43, 31.29], [-3.75, -6.47, 31.24], [-3.81, -6.22, 29.04], [-0.9, -0.06, 29.17], [-0.78, -0.15, 27.02], [-3.69, -6.33, 26.77], [-2.8, 0.63, 37.7], [-3.79, -1.38, 38.04], [-3.71, -1.25, 35.78], [-2.72, 0.78, 35.58], [-2.85, 0.67, 33.41], [-3.86, -1.36, 33.55], [-3.83, -1.04, 31.35], [-2.61, 0.88, 31.31], [-2.99, 0.73, 29.2], [-3.74, -1.39, 29.19], [-3.93, -1.21, 27.07], [-2.71, 0.79, 27.05], [-7.77, -4.42, 37.7], [-4.79, 1.65, 38.04], [-4.71, 1.77, 35.78], [-7.69, -4.27, 35.58], [-7.82, -4.38, 33.41], [-4.85, 1.67, 33.55], [-4.77, 1.58, 31.34], [-7.73, -4.48, 31.35], [-7.81, -4.12, 29.27], [-4.86, 1.95, 29.17], [-4.67, 1.67, 26.98], [-7.78, -4.33, 27.14], [-8.77, -1.39, 37.7], [-9.76, -3.4, 38.04], [-9.68, -3.27, 35.78], [-8.69, -1.24, 35.58], [-8.81, -1.35, 33.41], [-9.82, -3.38, 33.55], [-9.62, -3.19, 31.38], [-8.84, -1.03, 31.28], [-8.72, -1.42, 29.15], [-9.87, -3.32, 29.16], [-9.85, -3.5, 26.98], [-8.83, -1.27, 27.0], [-4.79, -3.41, 37.7], [-5.78, -5.42, 38.04], [-5.7, -5.29, 35.78], [-4.71, -3.26, 35.58], [-4.84, -3.37, 33.41], [-5.84, -5.4, 33.55], [-5.59, -5.2, 31.34], [-4.87, -3.04, 31.35], [-4.75, -3.41, 29.26], [-5.93, -5.34, 29.22], [-5.58, -5.19, 27.09], [-4.79, -3.18, 27.09]], "largest_force_eV_per_A": 0.065}, "notes_on_the_results": {"warnings": ["The Fermi level has reached r²SCAN's own conduction band, whose carriers hold it back, so the barriers are less sure. The edges are read just behind the relaxed atoms.", "The crystals have begun to react or mix, and the values include that. These atoms have lost at least half of their shortest bonds to their own crystal, and are bonded to the other: 1 O of BaTiO₃ (from Ti to Ta)."]}, "run_times": ["structure search with the learned potential PET-MAD and D3 (221 atoms): 625 s on 16 vCPUs (AMD EPYC).", "r²SCAN+rVV10 potentials and edges of a bulk crystal in our DFT code (5 atoms): 7 s on 16 vCPUs (Intel Xeon).", "HSE06 band edges of a bulk crystal in our DFT code (5 atoms): 14 s on 16 vCPUs (Intel Xeon).", "r²SCAN+rVV10 relaxation of a slab in our DFT code, 9 runs (96 to 221 atoms): 70 to 2,237 s each on 16 vCPUs (AMD EPYC, Intel Xeon).", "r²SCAN+rVV10 single point of a slab in our DFT code, 2 runs (221 atoms): 241 to 486 s each on 60 vCPUs (AMD EPYC).", "r²SCAN+rVV10 single point of a slab in our DFT code, 3 runs (96 to 125 atoms): 69 to 134 s each on 16 vCPUs (AMD EPYC)."]}